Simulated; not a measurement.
{"formula": "La4Cu2Sn5", "space_group": "C2/m", "property": "Bader charges", "method": {"name": "r²SCAN, with Bader's analysis of the density", "program": "our DFT code", "known_error": "In our tests on over 100 crystals, our DFT code's and VASP's mean charges of an element differed by 0.01 e in the median, and by about 0.3 e at most, in perchlorates, where our DFT code's match a calculation with all the electrons."}, "notes": ["Sites are numbered by element in the order of the structure's list, and are given only where an element's atoms differ by 0.05 e or more.", "A Bader charge is not an oxidation state: in a salt it's usually smaller, and in an alloy it also counts how the atoms share the space.", "Our own script averages the atoms' charges, and gives any maximum of the density on a bond between two like atoms of a non-metal or metalloid to those atoms.", "Electrons between the atoms, as in an electride, count as an atom's unless the density has a maximum there.", "The values leave out spin–orbit coupling."], "structure": {"cell": {"a": 14.793, "b": 4.674, "c": 11.231, "beta": 130.16}, "sites": [["La", "4i", 0.065, 0, 0.7247], ["La", "4i", 0.3329, 0, 0.7143], ["Cu", "4i", 0.2351, 0, 0.1399], ["Sn", "2a", 0, 0, 0], ["Sn", "4i", 0.3541, 0, 0.0224], ["Sn", "4i", 0.3762, 0, 0.4478]], "relaxed_in": "r²SCAN", "starting_structure": "a guess, made by putting other elements into another crystal's structure, and relaxing or resizing it with learned potentials"}, "values": {"mean_charges_e": {"La": 1.38, "Cu": -0.44, "Sn": -0.92}, "charges_of_unlike_sites_e": {"Sn1": -0.74, "Sn2": -0.67, "Sn3": -1.27}, "mean_basin_volumes_Å3": {"La": 25.3, "Cu": 16.9, "Sn": 32.4}}, "ground_state": {"method": "r²SCAN", "program": "our DFT code", "energy_above_hull_meV_per_atom": 5, "magnetic_order": "none"}, "run_times": {"this_property": ["Our DFT code, r²SCAN single point with Bader charges (11 atoms, 375 k-points): 22 s on 16 vCPUs (AMD EPYC)."]}}